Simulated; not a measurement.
{"formula": "Y6Mg5Ge", "space_group": "Cmmm", "property": "plasma frequency and Fermi velocity", "method": {"name": "r²SCAN", "program": "The DFT code and BoltzTraP2 26.3.1", "known_error": "In our tests on 28 metals, its plasma frequencies missed the measured ones by 13% in the median and were mostly too high, most of all in the magnets Fe and FeSn, at 1.7 and 2.6 times the measured."}, "notes": ["BoltzTraP2 interpolated the bands from 1994 irreducible k-points. The sums over the Fermi surface are at 300 K, without spin–orbit coupling. The plasma frequency is Drude's, unscreened. All electrons are taken to have one mean free path λ, which isn't calculated. Correlations that make electrons heavier are left out."], "values": {"plasma_frequency_eV": 2.41, "rms_fermi_velocity_1e5_m_per_s": 2.61, "resistivity_times_mean_free_path_1e-16_ohm_m2": 23.8, "lowest_plasma_frequency_eV": 2.13, "highest_plasma_frequency_eV": 2.78, "resistivity_times_mean_free_path_along_best_axis_1e-16_ohm_m2": 18.2, "resistivity_times_mean_free_path_along_worst_axis_1e-16_ohm_m2": 29.6}, "structure": {"cell": {"a": 5.319, "b": 16.011, "c": 7.445}, "sites": [["Y", "4k", 0, 0, 0.2628], ["Y", "8n", 0, 0.341, 0.2569], ["Mg", "2b", 0.5, 0, 0], ["Mg", "4i", 0, 0.169, 0], ["Mg", "4j", 0, 0.1771, 0.5], ["Ge", "2c", 0.5, 0, 0.5]], "relaxed_in": "r²SCAN", "starting_structure": "a guess, made by putting other elements into a known structure and scaling its cell"}, "ground_state": {"method": "r²SCAN", "program": "dft", "energy_above_hull_meV_per_atom": 61, "magnetic_order": "none"}, "notes_on_the_results": {"notes": ["The plasma frequency is 2.78 eV along a, 2.26 along c and 2.13 along b, with a root mean square of 2.41. On their own k-mesh, these sums have 0.86 states per eV and atom at the Fermi level.", "The resistivity times λ is 18.2 × 10⁻¹⁶ Ω m² along a, 26.8 along c and 29.6 along b, with a harmonic mean of 23.8."]}, "run_times": {"this_property": ["r²SCAN single point with band energies, 9 runs (12 atoms, 144 k-points): from 13 s (bands at 50 k-points) to 1.7 min (bands at 1,994 k-points) on 16 vCPUs (Intel Xeon), summing to 6.0 min.", "BoltzTraP2, band interpolation and Boltzmann transport, 5 runs (12 atoms): from 2 s (7 bands, 50 irreducible k-points) to 22 s (8 bands, 1,994 irreducible k-points) on 4 vCPUs (AMD EPYC), summing to 34 s.", "Together these used 97 vCPU-minutes."]}}